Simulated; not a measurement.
{"formula": "Cu4Ga3AlSe8", "space_group": "P1", "property": "orbital make-up of the electronic states", "method": {"name": "r²SCAN, with Löwdin's projections of the states", "program": "our DFT code", "known_error": "In our tests on 61 crystals, our DFT code and VASP agreed within 0.05 eV on a centre and 1 point on a share nine times in ten, but another choice of orbitals often changes a share by 10 to 60% of itself, and typically moves a centre by 0.1 eV, or by 0.3 for an early metal's d and 0.7 for a metal's p."}, "notes": ["Our DFT code projects the states on free atoms' orbitals, made orthogonal by Löwdin's method, and our own script averages over energy, so counts and shares are approximate.", "A shell's centre is the mean energy of the middle 80% of its filled states, over all its element's atoms, and its marks are the means around their 10% and 90% points. Its count includes its share of the bonds, so a formally empty shell has one too.", "The shares of the highest filled and the lowest empty state are means over any states that are degenerate with them. Those within 0.3 eV can differ, since a flatter band nearby can outweigh that state.", "These states are calculated without spin–orbit coupling, which would split Se 4p.", "The remaining notes are on the crystal's structure and ground state.", "r²SCAN puts Cu's and Ag's filled d levels too high, so such a compound's gap is typically 0.6 to 1.1 eV too narrow, and can close."], "caution": "Some of these results are doubtful; see the notes after them.", "structure": {"cell": {"a": 5.605, "b": 6.813, "c": 10.452, "alpha": 89.42, "beta": 74.45, "gamma": 65.71}, "sites": [["Cu", "1a", 0, 0, 0], ["Cu", "1a", 0.1232, 0.1251, 0.6245], ["Cu", "1a", 0.4986, 0.4992, 0.4999], ["Cu", "1a", 0.6257, 0.624, 0.1252], ["Ga", "1a", 0.3736, 0.3749, 0.8749], ["Ga", "1a", 0.7487, 0.7499, 0.7501], ["Ga", "1a", 0.8751, 0.8743, 0.3748], ["Al", "1a", 0.2499, 0.2493, 0.2497], ["Se", "1a", 0.0655, 0.812, 0.5624], ["Se", "1a", 0.1893, 0.9377, 0.1865], ["Se", "1a", 0.3076, 0.0626, 0.812], ["Se", "1a", 0.435, 0.1882, 0.4369], ["Se", "1a", 0.5621, 0.3117, 0.0637], ["Se", "1a", 0.688, 0.4356, 0.6857], ["Se", "1a", 0.8131, 0.5594, 0.3124], ["Se", "1a", 0.9346, 0.6895, 0.9395]], "relaxed_in": "r²SCAN", "starting_structure": "a guess, made by putting other elements into another crystal's structure, and relaxing or resizing it with learned potentials"}, "values": {"filled_shells": {"Cu 3d": {"electrons_per_atom": 9.8, "centre_eV": -1.81, "lower_mark_eV": -3.6, "upper_mark_eV": -0.8}, "Ga 4s": {"electrons_per_atom": 1.1, "centre_eV": -7.9, "lower_mark_eV": -14.4, "upper_mark_eV": -3.8}, "Ga 4p": {"electrons_per_atom": 1.7, "centre_eV": null, "lower_mark_eV": null, "upper_mark_eV": -2.1}, "Al 3p": {"electrons_per_atom": 1.6, "centre_eV": null, "lower_mark_eV": null, "upper_mark_eV": -2.1}, "Se 4p": {"electrons_per_atom": 4.6, "centre_eV": -3.89, "lower_mark_eV": -6.4, "upper_mark_eV": -1.1}}, "shares_within_0.3_eV_of_the_valence_band_top_percent": {"Se 4p": 48, "Cu 3d": 47, "Ga 4p": 1, "the rest": 3}, "shares_within_0.3_eV_of_the_conduction_band_bottom_percent": {"Ga 4s": 26, "Se 4p": 20, "Cu 3d": 3, "the rest": 51}, "shares_of_the_highest_filled_state_percent": {"Se 4p": 53, "Cu 3d": 45, "the rest": 2}, "shares_of_the_lowest_empty_state_percent": {"Ga 4s": 27, "Se 4p": 12, "Cu 3d": 1, "the rest": 60}}, "ground_state": {"method": "r²SCAN", "program": "our DFT code", "energy_above_hull_meV_per_atom": 1, "magnetic_order": "none"}, "notes_on_the_results": {"notes": ["Part of Ga 4p lies far down, among the s bands, which pull its lower mark down to −14.0 eV, and can pull its centre too, which comes out at −6.47 eV, so neither is given as a value.", "Part of Al 3p lies far down, among the s bands, which pull its lower mark down to −14.1 eV, and can pull its centre too, which comes out at −6.83 eV, so neither is given as a value.", "Energies are from the valence-band top, and states are counted down to −12 eV, or −17 for Ga 4s, Ga 4p, Al 3p and Se 4p. A shell may have gaps between its marks, so its centre is a mean and needn't be a level. Weight in a distant band can pull a mark far out, and the centre too.", "At the conduction-band bottom the band is so light that few k-points lie near it, so the shares within 0.3 eV of it may be off by 10 points.", "The rest of the states lies in shells that aren't named, such as most elements' outer s, or in no orbital, as between the atoms. At the conduction-band bottom it is so large that the named shells are a poor description. Most metals' empty p shells aren't projected on, so their neighbours' counts and shares take in part of that weight."]}, "run_times": {"this_property": ["Our DFT code, r²SCAN single point with density of states (16 atoms, 90 k-points, 648-point k-mesh for the density of states): 2.5 min on 16 vCPUs (AMD EPYC)."]}}